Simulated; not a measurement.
{"formula": "BaMgAu2", "space_group": "Pnma", "property": "Bader charges", "method": {"name": "r²SCAN, with Bader's analysis of the density", "program": "our DFT code", "known_error": "In our tests on over 100 crystals, our DFT code's and VASP's mean charges of an element differed by 0.01 e in the median, and by about 0.3 e at most, in perchlorates, where our DFT code's match a calculation with all the electrons."}, "notes": ["Sites are numbered by element in the order of the structure's list, and are given only where an element's atoms differ by 0.05 e or more.", "A Bader charge is not an oxidation state: in a salt it's usually smaller, and in an alloy it also counts how the atoms share the space.", "Our own script averages the atoms' charges, and gives any maximum of the density on a bond between two like atoms of a non-metal or metalloid to those atoms.", "Electrons between the atoms, as in an electride, count as an atom's unless the density has a maximum there.", "The values leave out spin–orbit coupling."], "caution": "The crystal's structure or ground state is in some doubt; see the notes after the results.", "structure": {"cell": {"a": 8.15, "b": 4.612, "c": 11.316}, "sites": [["Ba", "4c", 0.1479, 0.25, 0.1362], ["Mg", "4c", 0.4764, 0.25, 0.8973], ["Au", "4c", 0.1531, 0.25, 0.8108], ["Au", "4c", 0.2112, 0.25, 0.4315]], "relaxed_in": "r²SCAN", "starting_structure": "a guess, made by putting other elements into another crystal's structure, and relaxing or resizing it with learned potentials"}, "values": {"mean_charges_e": {"Ba": 1.32, "Mg": 1.49, "Au": -1.41}, "charges_of_unlike_sites_e": {"Au1": -1.3, "Au2": -1.51}, "mean_basin_volumes_Å3": {"Ba": 27.5, "Mg": 7.6, "Au": 35.7}}, "ground_state": {"method": "r²SCAN", "program": "our DFT code", "energy_above_hull_meV_per_atom": 0, "magnetic_order": "none"}, "notes_on_the_results": {"notes": ["The remaining notes are on the crystal's structure and ground state.", "Learned potentials relaxed some other structures of this formula and put them higher, and DFT didn't calculate them, so one may still be lower."]}, "run_times": {"this_property": ["Our DFT code, r²SCAN single point with Bader charges (16 atoms, 216 k-points): 25 s on 16 vCPUs (AMD EPYC)."]}}